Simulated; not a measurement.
{"title": "Diffusion of Pt through TaSi₂, as an interstitial", "series": ["Guests in TaSi₂, between the sites", "Pt in silicides, between the sites"], "method": "Plane-wave PAW DFT in our DFT code, in a neutral periodic cell of the ideal crystal, of fixed size, at 0 K, with no zero-point energy or spin–orbit coupling. The learned potential PET-OMat-S 1.0 proposed starting structures, and gives none of the values. r²SCAN relaxed them with quicker settings: a 2×2×2 k-mesh, a smearing of 0.2 eV, coarser grids, larger cores for a host's late metals, and plane waves that fade out around 390 eV. r²SCAN's energies are single points at those structures, on a 5×5×5 mesh (interpolated from a coarser one) with that cutoff at 570 eV and a search for lower electronic and magnetic states, and are extrapolated from a smearing of 0.1 eV to none. PBEsol, RPBE and optB86b-vdW gave single points on the coarse mesh, with spin only where r²SCAN has moments and with those structures stretched to each one's own lattice, and take r²SCAN's correction for the mesh. Tantalum has 13 valence electrons.", "search": "The potential found 10 forms and tried 63 paths between them. r²SCAN then made 19 relaxations, screened the saddles that could matter by single points, and made 9 climbing-image elastic bands, from bent starts. No saddle's vibrations were calculated. The search lets the guest push out a host atom that stays near, but adds no other defect to the ideal crystal. This is diffusion through the perfect lattice, while in a real film grain boundaries are often much faster.", "definitions": "The migration barrier is the highest saddle of the lowest path found on which the guest can travel without end, over the defect's lowest form. The highest saddle over the guest's own element is the solution energy plus the barrier. The guest comes from face-centred cubic Pt. A relaxation volume is by how much the defect would swell the crystal at a fixed shape (which the bulk modulus also assumes), and directions are on the conventional cell's three axes.", "known_errors": "Interstitials' barriers in compounds haven't been checked against measurements. In tests, a final mesh 1.6 times as dense moved 9 barriers by 0.01 eV on average (0.4% of their size, and 0.03 eV at most), and 21 vacancies' formation energies by 0.03 eV on average (1.4% of their size, and 0.13 eV at most). Cells of twice the size moved 14 barriers by 0.09 eV on average (3.0% of their size, and 0.39 eV at most), and 12 vacancies' formation energies by 0.07 eV on average (2.3% of their size, and 0.29 eV at most). VASP in our DFT code's place moved 7 barriers by 0.01 eV on average (0.3% of their size, and 0.02 eV at most), and 4 vacancies' formation energies by 0.01 eV on average (0.3% of their size, and 0.02 eV at most). The search can miss a lower path or form. Of 53 routes that a test searched again, twice as hard and with other potentials, 4 ended with a saddle or a resting form over 0.1 eV lower, and 2 with one that much higher, by up to 23% of the barrier. ", "host": {"name": "TaSi₂", "structure": "CrSi₂ type", "space_group": "P6_222 (180)", "r²SCAN lattice constants, Å": [4.777, 4.777, 6.556], "r²SCAN bulk modulus, GPa": 196, "supercell": "162 sites, at least 13.11 Å from their images", "formation energy, eV per atom": {"r²SCAN": -0.46, "PBEsol": -0.58, "RPBE": -0.44, "optB86b-vdW": -0.45}, "r²SCAN mean Bader charges, e": {"Ta": 0.94, "Si": -0.47}, "r²SCAN chemical potentials, in eV from the pure elements'": {"Ta-rich": {"Ta": 0.0, "Si": -0.69}, "Si-rich": {"Ta": -1.38, "Si": 0.0}}}, "values": {"migration barrier, eV": {"r²SCAN": 1.84, "PBEsol": 1.67, "RPBE": 1.67, "optB86b-vdW": 1.7}, "solution energy, eV": {"r²SCAN": 2.65, "PBEsol": 2.78, "RPBE": 2.53, "optB86b-vdW": 2.59}, "highest saddle over the guest's own element, eV": {"r²SCAN": 4.49, "PBEsol": 4.45, "RPBE": 4.2, "optB86b-vdW": 4.29}, "directions": "That barrier is for travel along [1 0 0] or any equivalent.", "migration barrier in all three dimensions, eV": {"r²SCAN": 2.06, "PBEsol": 1.99, "RPBE": 1.9, "optB86b-vdW": 1.93}, "agreement": "r²SCAN, PBEsol, RPBE and optB86b-vdW put the migration barrier from 1.67 to 1.84 eV, a spread of 9% of r²SCAN's value."}, "rates": {"about": "Each is log₁₀ of a rate in s⁻¹, as ν exp(−E/kT) with that functional's energy. ν is 2.9 THz, the frequency in a sine-shaped well of the limiting hop's r²SCAN height, length and mass. That leaves out the entropy and the number of equivalent hops, which can add two or more decades, and an error of 0.1 eV is 0.75 decades at 400 °C.", "one interstitial's passages over the highest saddle": {"100 °C": {"r²SCAN": -12.5, "PBEsol": -10.1, "RPBE": -10.1, "optB86b-vdW": -10.5}, "400 °C": {"r²SCAN": -1.4, "PBEsol": -0.1, "RPBE": -0.0, "optB86b-vdW": -0.3}, "800 °C": {"r²SCAN": 3.8, "PBEsol": 4.6, "RPBE": 4.6, "optB86b-vdW": 4.5}}}, "the lowest form, in r²SCAN": {"form": "The guest lies off the sites, 1.71 Å from the nearest.", "guest's nearest atoms' distances, Å": {"Si": [2.22, 2.22, 2.22, 2.22], "Ta": [2.74, 2.74, 2.74, 2.74]}, "guest's Bader charge, e": -3.06, "guest's Bader volume, Å³": 22.4, "guest's moment, μB": 0.0, "relaxation volume, Å³": 26.8, "atoms around the guest (x y z from it, Å)": "Si -1.36 1.09 -1.37; Si 1.36 -1.09 -1.37; Si -1.36 -1.10 1.37; Si 1.36 1.10 1.37; Ta 1.20 -2.18 1.14; Ta -1.19 2.18 1.14; Ta 1.20 2.18 -1.15; Ta -1.20 -2.18 -1.15"}, "the highest saddle, in r²SCAN": {"on a hop in which": "the guest moves 2.39 Å", "guest's nearest atoms' distances, Å": {"Si": [2.21, 2.31, 2.38, 2.59], "Ta": [2.62, 2.67, 2.84]}, "guest's moment, μB": 0.0, "relaxation volume, Å³": 23.1, "atoms around the guest (x y z from it, Å)": "Si 1.27 -1.17 1.38; Si -1.33 0.23 -1.88; Si 0.16 2.32 0.54; Si 1.34 1.49 -1.64; Ta -2.38 0.94 0.54; Ta 1.50 -1.29 -1.79; Ta 2.63 0.90 0.55; Si -2.18 -1.92 0.47; Ta -1.00 -1.17 2.69; Si -0.98 1.53 2.67; Si 1.33 0.44 2.94; Si -1.06 -2.61 -1.69; Ta 0.19 -3.33 0.49"}, "path": {"about": "Energies here are r²SCAN's with the quicker settings, over form A, which is the lowest with the final ones. These hops can be repeated without end, and each round advances the guest by 4.78 Å along [1 0 0] on average.", "forms": {"A": {"energy, eV": 0.0, "form": "The guest lies off the sites, 1.71 Å from the nearest."}, "B": {"energy, eV": 0.26, "form": "The guest lies off the sites, 1.78 Å from the nearest."}}, "hops": [{"from": "A", "to": "B", "in which": "the guest moves 2.39 Å", "top, eV": 1.9}, {"from": "B", "to": "A", "in which": "the guest moves 2.39 Å", "top, eV": 1.9}]}, "run_times": ["r²SCAN relaxation of the perfect supercell, in our DFT code (162 atoms): 145 s on 16 vCPUs (AMD EPYC).", "r²SCAN single points at the full cutoff, on the fine mesh with a search for lower electronic states, and on the coarse mesh, in our DFT code, 4 runs (162 to 163 atoms): 480 to 936 s each on 32 vCPUs (AMD EPYC, Intel Xeon).", "single points in PBEsol, RPBE, optB86b-vdW, in our DFT code, 2 runs (162 to 163 atoms): 394 to 647 s each on 8 vCPUs (AMD EPYC).", "relaxations of a reference crystal or molecule in each functional, in our DFT code, 8 runs (1 to 9 atoms): 11 to 128 s each on 8 vCPUs (AMD EPYC).", "a search for forms and paths with the learned potential PET-OMat-S 1.0, which only proposes structures (163 atoms): 1,601 s on 8 vCPUs (AMD EPYC).", "a stretch of the search for the lowest path, which is many r²SCAN relaxations and elastic bands, in our DFT code, 4 runs (163 atoms): 970 to 3,661 s each on 16 vCPUs (AMD EPYC)."]}